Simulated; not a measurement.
{"material": "C2/m SrBi₂O₄(100) on Fd-3m La₂Hf₂O₇(110)", "family": "junctions of semiconductors and insulators", "design": {"substrate": "La2Hf2O7", "film": "SrBi2O4", "fit": 1}, "method": "One abrupt interface between two stoichiometric slabs in vacuum, at 0 K, with the film strained to the substrate. Indices are on the axes of each space group's standard setting. Each crystal was relaxed beforehand in r²SCAN+rVV10 in VASP. The learned potential PET-MAD ranked its faces and endings, and with D3 chose the arrangement, and but for magnetic metals and some other magnets set the film's thinning and inner displacements and each slab's far face, which DFT holds as they are. r²SCAN+rVV10 in our DFT code (PAW, 480 eV, dipole correction) relaxed up to 6 Å on each side of the interface, and the same atoms of each slab alone, for up to three pairs of endings. The values are those of the pair with the highest work of separation less the cost of its two cuts, which is the potential's less what the bare slabs gain in DFT. Band edges are those of the unstrained bulk crystals in HSE06, plus any spin–orbit shift from r²SCAN in VASP, lined up by the atoms' potentials in each slab's middle, and followed to the interface along any field there.", "check_against_measurements": {"summary": "The valence offsets were compared with published measurements on 103 pairs, whatever face was measured, and the conduction offsets on 40, many of them derived from measured gaps. They were 0.91 and 0.93 eV off (root mean square). Half of the valence offsets were within 0.38 eV, but 19 missed by over 1 eV, and the worst by 3.9 eV. Sorted afterwards, those with a face that is said to be made neutral by a partly filled plane, or with a warning of a field, did no better than predicting no change, and those with a gap of over 6 eV were about 1.2 eV off. The work and the dipole are unchecked. About a fifth of the library was added after this comparison: most of its magnets, ordered alloys and semimetals, every crystal of over 24 atoms, and those with Pr, Nd or a noble gas.", "properties": {"valence offset": {"bar": "missed, with a mean error in a change of 0.92 eV, against a bar of 0.35 and 1.76 for predicting no change", "least_change_taken_as_resolved": "0.95 eV"}, "conduction offset": {"bar": "missed, with a mean error in a change of 0.70 eV, against a bar of 0.35 and 1.42 for predicting no change", "least_change_taken_as_resolved": "0.95 eV"}}}, "known_limit": "Our DFT code often warns that a k-mesh, which is shifted off Γ, lacks the crystal's symmetry. For 107 bulk crystals with that warning, the HSE06 gaps were within 0.1 eV of VASP's. Its effect on the slabs is untested.", "warnings": ["Nothing tests how far the two crystals would react in time, or whether this interface could be grown. Other faces, endings or oxygen contents can give very different values."], "caution": "Some of these results are doubtful; see the notes after them.", "substrate": {"formula": "La2Hf2O7", "space_group": "Fd-3m", "lattice_lengths_A": [10.736, 10.736, 10.736], "face": "(110)", "cells_in_the_ending": 1, "outer_planes_before_relaxing": "O₂, LaHf at 0.3 Å, O₂ at 0.7 Å, La₂Hf₂O₆ at 2.2 Å (the cut goes through a plane of O₄, and leaves it partly filled, with O₂)", "on_the_relaxed_bare_face": "each element's outermost atom lies at a depth of 0.0 Å for O, 0.2 Å for La and 0.3 Å for Hf", "hse06_gap_eV": 5.9, "r2scan_rvv10_gap_without_spin_orbit_coupling_eV": 4.76, "spin_orbit_coupling_included": true, "bare_ionisation_energy_eV": 6.66, "bare_electron_affinity_eV": 0.75}, "film": {"formula": "SrBi2O4", "space_group": "C2/m", "lattice_lengths_A": [19.207, 4.337, 6.036], "face": "(100)", "cells_in_the_ending": 1, "outer_planes_before_relaxing": "BiO₂, Bi at 0.4 Å, O at 1.9 Å, O at 2.5 Å", "on_the_relaxed_bare_face": "each element's outermost atom lies at a depth of 0.0 Å for Bi, 0.3 Å for O and 3.0 Å for Sr", "note": "The lattice lengths are the unstrained crystal's, and the bare levels the strained film's.", "hse06_gap_eV": 3.53, "r2scan_rvv10_gap_without_spin_orbit_coupling_eV": 2.99, "spin_orbit_coupling_included": true, "bare_ionisation_energy_eV": 5.41, "bare_electron_affinity_eV": 1.88}, "fit": "3 cells of SrBi₂O₄(100) on 1 of La₂Hf₂O₇(110), with [011] along [1-10], in 81.5 Å² and 194 atoms; the film is strained by +2.7% and +1.1% in the plane and −1.2% along its normal", "values": {"valence_offset_eV": 0.64, "conduction_offset_eV": -1.73, "work_of_separation_J_per_m2": 0.5, "shortest_distance_across_A": 2.23, "interface_dipole_eV": -0.6, "alignment": "straddling (type I), with the lower conduction edge in SrBi₂O₄ and the higher valence edge in SrBi₂O₄"}, "standard_errors": {}, "definitions": {"valence_offset_eV": "The film's valence edge less the substrate's.", "conduction_offset_eV": "The film's conduction edge less the substrate's.", "work_of_separation_J_per_m2": "The energy to part the interface into two relaxed slabs, with the film still strained.", "shortest_distance_across_A": "The shortest distance between an atom of the substrate and one of the film.", "interface_dipole_eV": "How far joining raises the film's levels against the substrate's, from where a common vacuum level puts them."}, "search": ["the learned potential PET-MAD, with D3's dispersion, relaxed 32 placings, and has a work of separation of 0.53 J/m² for this one", "La₂Hf₂O₇ ends, before relaxing and in one cell of its face, in O₂, LaHf at 0.3 Å, O₂ at 0.7 Å, La₂Hf₂O₆ at 2.2 Å (the cut goes through a plane of O₄, and leaves it partly filled, with O₂)", "SrBi₂O₄ ends, before relaxing and in one cell of its face, in BiO₂, Bi at 0.4 Å, O at 1.9 Å, O at 2.5 Å"], "other_endings": [], "bonding": "shortest distance across 2.23 Å (O–Hf, the film's atom first); contacts within 1.17 times their covalent radii and 0.7 Å of both atoms' shortest: O–Hf 1.2 per nm² at 2.23 Å, O–La 1.2 per nm² at 2.65 Å", "structure": {"cell_A": [[7.592, 0.0, 0.0], [0.0, 10.736, 0.0], [0.0, 0.0, 51.2]], "symbols": "O O La Hf O O La La Hf Hf O O O O O O O O O O La La Hf Hf O O O O La La Hf Hf O O O O O O O O O O La La Hf Hf O O O O La La Hf Hf O O O O O O O O O O La La Hf Hf O O O O La La Hf Hf O O O O O O O O O O La La Hf Hf O O O O La La Hf Hf O O O O O O O O La Hf O O Bi O O Bi O O Sr Sr O O Bi O O Bi Bi O O Bi O O Sr Sr O O Bi O O Bi Bi O O Bi O O Sr Sr O O Bi O O Bi Bi O O Bi O O Sr Sr O O Bi O O Bi Bi O O Bi O O Sr Sr O O Bi O O Bi Bi O O Bi O O Sr Sr O O Bi O O Bi", "substrate_atoms": 110, "positions_from_the_learned_potential_A": [[5.9, 8.11, 6.72], [1.69, 8.11, 6.71], [3.79, 9.57, 6.92], [7.59, 9.23, 7.05], [1.48, 0.01, 7.27], [6.12, 0.01, 7.27], [1.92, 6.7, 8.68], [5.67, 6.7, 8.68], [1.8, 1.2, 8.87], [5.79, 1.2, 8.87], [3.79, 8.3, 8.74], [0.0, 5.51, 8.82], [0.0, 2.12, 8.8], [3.8, 0.72, 8.55], [0.0, 8.55, 8.87], [3.8, 5.18, 8.79], [1.58, 10.7, 10.37], [2.26, 2.7, 10.24], [5.34, 2.7, 10.23], [6.01, 10.7, 10.38], [7.59, 4.04, 10.54], [3.8, 9.26, 10.78], [7.59, 9.32, 10.76], [3.79, 4.1, 10.56], [6.01, 8.07, 11.05], [5.35, 5.36, 11.06], [2.24, 5.36, 11.06], [1.58, 8.07, 11.05], [5.69, 1.34, 12.58], [1.9, 1.34, 12.58], [5.69, 6.71, 12.58], [1.9, 6.71, 12.58], [7.59, 2.68, 12.58], [3.8, 10.74, 12.58], [3.8, 7.57, 12.58], [0.0, 5.85, 12.58], [3.8, 3.16, 12.58], [0.0, 10.26, 12.58], [5.35, 5.37, 14.14], [6.03, 8.05, 14.14], [1.56, 8.05, 14.14], [2.24, 5.37, 14.14], [3.8, 9.39, 14.48], [0.0, 4.03, 14.48], [3.8, 4.03, 14.48], [0.0, 9.39, 14.48], [2.24, 2.68, 14.82], [1.56, 10.74, 14.82], [6.03, 10.74, 14.82], [5.35, 2.68, 14.82], [1.9, 6.71, 16.38], [5.69, 6.71, 16.38], [1.9, 1.34, 16.38], [5.69, 1.34, 16.38], [3.8, 8.05, 16.38], [0.0, 5.37, 16.38], [0.0, 2.2, 16.38], [3.8, 0.48, 16.38], [0.0, 8.53, 16.38], [3.8, 4.89, 16.38], [1.56, 0.0, 17.94], [2.24, 2.68, 17.94], [5.35, 2.68, 17.94], [6.03, 0.0, 17.94], [0.0, 4.03, 18.28], [3.8, 9.39, 18.28], [0.0, 9.39, 18.28], [3.8, 4.03, 18.28], [6.03, 8.05, 18.62], [5.35, 5.37, 18.62], [2.24, 5.37, 18.62], [1.56, 8.05, 18.62], [5.66, 1.44, 20.17], [1.93, 1.43, 20.18], [5.71, 6.66, 20.17], [1.88, 6.66, 20.16], [0.0, 2.72, 20.21], [3.79, 0.03, 20.15], [3.79, 7.56, 20.16], [0.0, 5.86, 20.12], [3.8, 3.17, 20.2], [0.01, 10.29, 20.18], [5.36, 5.34, 21.69], [6.03, 8.06, 21.69], [1.56, 8.06, 21.69], [2.23, 5.33, 21.68], [3.8, 9.23, 21.92], [0.01, 4.03, 22.29], [3.79, 4.11, 22.25], [7.59, 9.34, 22.01], [2.26, 2.7, 22.54], [1.63, 10.7, 22.41], [5.96, 10.71, 22.38], [5.36, 2.72, 22.52], [1.91, 6.78, 24.0], [5.67, 6.77, 24.01], [1.82, 1.19, 23.92], [5.79, 1.22, 23.88], [3.8, 8.34, 23.98], [7.59, 5.52, 23.94], [0.01, 2.12, 24.01], [3.82, 0.94, 24.38], [7.57, 8.58, 23.9], [3.8, 5.22, 23.95], [1.5, 10.7, 25.51], [6.13, 10.73, 25.45], [3.94, 9.68, 25.9], [0.02, 9.22, 25.84], [5.84, 8.08, 25.99], [1.62, 7.95, 26.0], [2.88, 8.84, 44.49], [2.13, 0.25, 44.22], [4.61, 10.06, 44.18], [3.88, 1.5, 44.14], [2.32, 8.43, 42.59], [6.44, 8.66, 42.13], [1.93, 0.11, 41.44], [0.76, 7.33, 41.02], [3.85, 9.53, 40.35], [0.37, 9.73, 39.84], [3.82, 9.52, 38.34], [3.1, 0.94, 38.23], [0.53, 7.16, 38.21], [2.32, 5.74, 37.94], [2.22, 0.32, 35.06], [4.01, 9.63, 34.8], [3.97, 1.54, 34.77], [0.72, 7.28, 34.66], [4.17, 7.07, 33.16], [0.66, 7.23, 32.66], [3.81, 9.45, 31.99], [0.1, 9.53, 31.61], [3.18, 0.95, 30.86], [2.14, 8.39, 30.56], [5.78, 8.03, 28.7], [4.87, 10.26, 28.27], [7.46, 9.36, 28.02], [1.85, 7.91, 28.58], [5.41, 5.26, 44.49], [4.66, 7.41, 44.22], [7.14, 6.48, 44.18], [6.41, 8.65, 44.14], [4.85, 4.86, 42.59], [1.37, 5.09, 42.13], [4.46, 7.27, 41.44], [3.29, 3.76, 41.02], [6.38, 5.95, 40.35], [2.9, 6.15, 39.84], [6.35, 5.94, 38.34], [5.63, 8.1, 38.23], [3.06, 3.58, 38.21], [4.85, 2.16, 37.94], [4.75, 7.48, 35.06], [6.54, 6.05, 34.8], [6.5, 8.69, 34.77], [3.25, 3.71, 34.66], [6.7, 3.49, 33.16], [3.19, 3.66, 32.65], [6.3, 5.91, 31.98], [2.57, 5.93, 31.61], [5.78, 8.3, 30.72], [4.78, 4.78, 30.42], [0.65, 4.6, 28.85], [0.03, 6.8, 28.89], [2.45, 5.79, 28.87], [4.19, 4.38, 28.53], [0.35, 1.68, 44.49], [7.19, 3.83, 44.22], [2.08, 2.9, 44.18], [1.35, 5.07, 44.14], [7.38, 1.28, 42.59], [3.91, 1.51, 42.13], [6.99, 3.69, 41.44], [5.82, 0.18, 41.02], [1.32, 2.38, 40.35], [5.43, 2.57, 39.84], [1.29, 2.36, 38.34], [0.57, 4.52, 38.23], [5.59, 0.01, 38.21], [7.38, 9.32, 37.94], [7.28, 3.9, 35.06], [1.48, 2.47, 34.8], [1.44, 5.12, 34.77], [5.78, 0.13, 34.66], [1.64, 10.64, 33.16], [5.76, 0.14, 32.65], [1.21, 2.27, 31.97], [5.13, 2.37, 31.56], [0.59, 4.51, 30.86], [7.29, 1.01, 30.26], [3.06, 1.04, 28.86], [2.43, 3.18, 28.85], [4.88, 2.2, 28.82], [6.62, 0.87, 28.32]], "relaxed_positions_A": [[5.9, 8.11, 6.72], [1.69, 8.11, 6.71], [3.79, 9.57, 6.92], [7.59, 9.23, 7.05], [1.48, 0.01, 7.27], [6.12, 0.01, 7.27], [1.92, 6.7, 8.68], [5.67, 6.7, 8.68], [1.8, 1.2, 8.87], [5.79, 1.2, 8.87], [3.79, 8.3, 8.74], [0.0, 5.51, 8.82], [0.0, 2.12, 8.8], [3.8, 0.72, 8.55], [0.0, 8.55, 8.87], [3.8, 5.18, 8.79], [1.58, 10.7, 10.37], [2.26, 2.7, 10.24], [5.34, 2.7, 10.23], [6.01, 10.7, 10.38], [7.59, 4.04, 10.54], [3.8, 9.26, 10.78], [7.59, 9.32, 10.76], [3.79, 4.1, 10.56], [6.01, 8.07, 11.05], [5.35, 5.36, 11.06], [2.24, 5.36, 11.06], [1.58, 8.07, 11.05], [5.69, 1.34, 12.58], [1.9, 1.34, 12.58], [5.69, 6.71, 12.58], [1.9, 6.71, 12.58], [7.59, 2.68, 12.58], [3.8, 10.74, 12.58], [3.8, 7.57, 12.58], [0.0, 5.85, 12.58], [3.8, 3.16, 12.58], [0.0, 10.26, 12.58], [5.35, 5.37, 14.14], [6.03, 8.05, 14.14], [1.56, 8.05, 14.14], [2.24, 5.37, 14.14], [3.8, 9.39, 14.48], [0.0, 4.03, 14.48], [3.8, 4.03, 14.48], [0.0, 9.39, 14.48], [2.24, 2.68, 14.82], [1.56, 10.74, 14.82], [6.03, 10.74, 14.82], [5.35, 2.68, 14.82], [1.9, 6.71, 16.38], [5.69, 6.71, 16.38], [1.9, 1.34, 16.38], [5.69, 1.34, 16.38], [3.8, 8.05, 16.38], [0.0, 5.37, 16.38], [0.0, 2.2, 16.38], [3.8, 0.48, 16.38], [0.0, 8.53, 16.38], [3.8, 4.89, 16.38], [1.56, 0.0, 17.94], [2.24, 2.68, 17.94], [5.35, 2.68, 17.94], [6.03, 0.0, 17.94], [0.0, 4.03, 18.28], [3.8, 9.39, 18.28], [0.0, 9.39, 18.28], [3.8, 4.03, 18.28], [6.03, 8.05, 18.62], [5.35, 5.37, 18.62], [2.24, 5.37, 18.62], [1.56, 8.05, 18.62], [5.67, 1.43, 20.16], [1.93, 1.43, 20.17], [5.71, 6.66, 20.17], [1.88, 6.66, 20.16], [0.0, 2.73, 20.23], [3.8, 0.03, 20.16], [3.79, 7.56, 20.17], [-0.0, 5.87, 20.13], [3.79, 3.18, 20.21], [0.01, 10.29, 20.18], [5.36, 5.35, 21.71], [6.03, 8.05, 21.7], [1.55, 8.05, 21.7], [2.23, 5.34, 21.7], [3.79, 9.24, 21.93], [0.01, 4.03, 22.28], [3.79, 4.11, 22.25], [7.59, 9.34, 22.01], [2.25, 2.7, 22.55], [1.62, 10.69, 22.43], [5.97, 10.71, 22.39], [5.36, 2.72, 22.52], [1.9, 6.76, 24.01], [5.67, 6.76, 24.01], [1.82, 1.2, 23.92], [5.79, 1.23, 23.87], [3.79, 8.34, 24.0], [7.58, 5.5, 23.98], [0.01, 2.12, 24.02], [3.81, 0.94, 24.37], [7.57, 8.58, 23.91], [3.79, 5.19, 23.99], [1.5, 10.7, 25.52], [6.13, 10.75, 25.47], [3.94, 9.68, 25.87], [0.02, 9.23, 25.81], [5.85, 8.09, 26.02], [1.6, 7.96, 26.02], [2.88, 8.86, 44.45], [2.13, 0.27, 44.17], [4.61, 10.08, 44.14], [3.89, 1.51, 44.09], [2.32, 8.45, 42.55], [6.44, 8.68, 42.08], [1.93, 0.13, 41.4], [0.76, 7.35, 40.97], [3.86, 9.55, 40.31], [0.37, 9.75, 39.8], [3.82, 9.53, 38.29], [3.11, 0.96, 38.19], [0.53, 7.18, 38.16], [2.32, 5.76, 37.89], [2.23, 0.34, 35.02], [4.02, 9.65, 34.75], [3.97, 1.55, 34.73], [0.73, 7.3, 34.62], [4.17, 7.08, 33.11], [0.66, 7.25, 32.62], [3.82, 9.47, 31.95], [0.11, 9.54, 31.55], [3.18, 0.97, 30.84], [2.16, 8.41, 30.53], [5.77, 8.04, 28.68], [4.87, 10.27, 28.28], [7.46, 9.38, 28.03], [1.84, 7.94, 28.55], [5.41, 5.28, 44.45], [4.66, 7.43, 44.17], [7.14, 6.5, 44.14], [6.42, 8.67, 44.09], [4.85, 4.87, 42.55], [1.38, 5.1, 42.08], [4.46, 7.29, 41.4], [3.29, 3.77, 40.97], [6.39, 5.97, 40.31], [2.91, 6.17, 39.8], [6.35, 5.95, 38.29], [5.64, 8.12, 38.19], [3.06, 3.6, 38.16], [4.85, 2.18, 37.89], [4.76, 7.5, 35.02], [6.55, 6.07, 34.75], [6.5, 8.71, 34.73], [3.26, 3.72, 34.62], [6.7, 3.5, 33.11], [3.2, 3.69, 32.61], [6.3, 5.94, 31.92], [2.57, 5.95, 31.55], [5.78, 8.31, 30.71], [4.79, 4.8, 30.32], [0.64, 4.62, 28.81], [0.04, 6.83, 28.88], [2.45, 5.8, 28.82], [4.17, 4.38, 28.44], [0.35, 1.7, 44.45], [7.19, 3.85, 44.17], [2.08, 2.92, 44.14], [1.36, 5.09, 44.09], [7.38, 1.29, 42.55], [3.91, 1.52, 42.08], [6.99, 3.71, 41.4], [5.82, 0.19, 40.97], [1.33, 2.39, 40.31], [5.44, 2.59, 39.8], [1.29, 2.38, 38.29], [0.58, 4.54, 38.19], [5.59, 0.02, 38.16], [7.38, 9.34, 37.89], [7.29, 3.92, 35.02], [1.49, 2.49, 34.75], [1.44, 5.13, 34.73], [5.79, 0.14, 34.62], [1.64, 10.66, 33.11], [5.78, 0.17, 32.62], [1.22, 2.29, 31.93], [5.14, 2.39, 31.5], [0.59, 4.53, 30.81], [7.29, 1.04, 30.22], [3.07, 1.04, 28.84], [2.42, 3.18, 28.8], [4.87, 2.22, 28.78], [6.62, 0.87, 28.28]], "largest_force_eV_per_A": 0.048}, "notes_on_the_results": {"warnings": ["La₂Hf₂O₇'s bare levels, and so the dipole, are those of its partly filled plane, and may be far from a real surface's. So may the line-up, where the crystals hardly bond."]}, "run_times": ["structure search with the learned potential PET-MAD and D3 (194 atoms): 486 s on 16 vCPUs (AMD EPYC).", "r²SCAN+rVV10 potentials and edges of a bulk crystal in our DFT code, 2 runs (14 to 22 atoms): 9 s each on 16 vCPUs (AMD EPYC).", "HSE06 band edges of a bulk crystal in our DFT code (22 atoms): 20 s on 60 vCPUs (AMD EPYC).", "HSE06 band edges of a bulk crystal in our DFT code (14 atoms): 13 s on 16 vCPUs (AMD EPYC).", "r²SCAN+rVV10 relaxation of a slab in our DFT code, 3 runs (84 to 194 atoms): 66 to 666 s each on 16 vCPUs (AMD EPYC).", "r²SCAN+rVV10 single point of a slab in our DFT code, 3 runs (84 to 194 atoms): 39 to 286 s each on 16 vCPUs (AMD EPYC)."]}